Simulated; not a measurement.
{"formula": "Y4Se7S", "space_group": "P1", "property": "infrared spectrum", "method": {"name": "r²SCAN, from the harmonic vibrations at Γ and the Born charges", "program": "dft", "known_error": "In our tests of r²SCAN on 200 measured infrared and Raman lines of 41 crystals, half of the frequencies were within 1.6% and nine in ten within 7%, soft ones worst, but no intensity was compared with a measurement."}, "notes": ["By symmetry, the optical modes are 33A, seen in both Raman and infrared spectra.", "Only a few kinds of bond are examined in naming a mode's motion, so it may also stretch others.", "The lines are at their harmonic, transverse frequencies. Stability away from Γ wasn't calculated. Intensities are areas, averaged over directions and for a mole of the formula as it's written. A relative one has the largest as 100. Only the main shares of the kinetic energy are given."], "caution": "Some of these results are doubtful; see the notes after them.", "structure": {"cell": {"a": 4.058, "b": 8.234, "c": 8.212, "alpha": 90.2, "beta": 90.03, "gamma": 89.95}, "sites": [["Y", "1a", 0, 0, 0], ["Y", "1a", 0.048, 0.4998, 0.0102], ["Y", "1a", 0.4837, 0.7602, 0.56], ["Y", "1a", 0.5585, 0.2475, 0.5589], ["Se", "1a", 0.0297, 0.5008, 0.6534], ["Se", "1a", 0.0865, 0.2452, 0.2865], ["Se", "1a", 0.4632, 0.0058, 0.2798], ["Se", "1a", 0.5132, 0.753, 0.9127], ["Se", "1a", 0.5291, 0.2503, 0.9126], ["Se", "1a", 0.578, 0.5081, 0.282], ["Se", "1a", 0.9532, 0.7476, 0.2858], ["S", "1a", 0.0103, 0.0001, 0.6514]], "relaxed_in": "r²SCAN", "starting_structure": "a guess, made by putting other elements into another crystal's structure, and relaxing or resizing it with learned potentials"}, "values": {"infrared_active_lines": 33, "strongest_line_cm-1": null}, "ground_state": {"method": "r²SCAN", "program": "dft", "energy_above_hull_meV_per_atom": 34, "magnetic_order": "none"}, "notes_on_the_results": {"notes": ["In r²SCAN the gap is only 0.16 eV, under the 0.3 eV that we ask of an infrared spectrum. So the spectrum's numbers are only as calculated, and none but the number of lines counts as a value.", "The second strongest line, at 48 cm⁻¹, is 95% as strong as the strongest, so a small error could make them change places.", "The Born charges, as means over directions and each element's atoms, are 4.05 for Y, −1.92 for Se and −2.78 for S. A line's dipole needn't follow from the mean Born charges, since their principal values run from −4.50 to 3.05 for Se.", "The remaining notes are on the crystal's structure and ground state.", "In r²SCAN, a gap as narrow as this crystal's is often half the real one, or less."]}, "run_times": {"this_property": ["r²SCAN DFPT Γ-point phonons, permittivity and Born charges with their ground state (12 atoms, 80 k-points, 336-point k-mesh for the density and further k-points of its own for the field's response): 19 min on 16 vCPUs (Intel Xeon)."]}}